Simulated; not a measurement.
{"material": "Pnma Ca₂Sn(001) on P-3m1 HfS₂(0001)", "family": "junctions of semiconductors and insulators", "design": {"substrate": "HfS2", "film": "Ca2Sn", "fit": 1}, "method": "One abrupt interface between two stoichiometric slabs in vacuum, at 0 K, with the film strained to the substrate. Indices are on the axes of each space group's standard setting. Each crystal was relaxed beforehand in r²SCAN+rVV10 in VASP. The learned potential PET-MAD ranked its faces and endings, and with D3 chose the arrangement, and but for magnetic metals and some other magnets set the film's thinning and inner displacements and each slab's far face, which DFT holds as they are. r²SCAN+rVV10 in our DFT code (PAW, 480 eV, dipole correction) relaxed up to 6 Å on each side of the interface, and the same atoms of each slab alone, for up to three pairs of endings. The values are those of the pair with the highest work of separation less the cost of its two cuts, which is the potential's less what the bare slabs gain in DFT. Band edges are those of the unstrained bulk crystals in HSE06, plus any spin–orbit shift from r²SCAN in VASP, lined up by the atoms' potentials in each slab's middle, and followed to the interface along any field there.", "check_against_measurements": {"summary": "The valence offsets were compared with published measurements on 103 pairs, whatever face was measured, and the conduction offsets on 40, many of them derived from measured gaps. They were 0.91 and 0.93 eV off (root mean square). Half of the valence offsets were within 0.38 eV, but 19 missed by over 1 eV, and the worst by 3.9 eV. Sorted afterwards, those with a face that is said to be made neutral by a partly filled plane, or with a warning of a field, did no better than predicting no change, and those with a gap of over 6 eV were about 1.2 eV off. The work and the dipole are unchecked. About a fifth of the library was added after this comparison: most of its magnets, ordered alloys and semimetals, every crystal of over 24 atoms, and those with Pr, Nd or a noble gas.", "properties": {"valence offset": {"bar": "missed, with a mean error in a change of 0.92 eV, against a bar of 0.35 and 1.76 for predicting no change", "least_change_taken_as_resolved": "0.95 eV"}, "conduction offset": {"bar": "missed, with a mean error in a change of 0.70 eV, against a bar of 0.35 and 1.42 for predicting no change", "least_change_taken_as_resolved": "0.95 eV"}}}, "warnings": ["Nothing tests how far the two crystals would react in time, or whether this interface could be grown. Other faces, endings or oxygen contents can give very different values."], "caution": "Some of these results are doubtful; see the notes after them.", "substrate": {"formula": "HfS2", "space_group": "P-3m1", "lattice_lengths_A": [3.63, 3.63, 5.885], "face": "(0001)", "cells_in_the_ending": 1, "outer_planes_before_relaxing": "S, Hf at 1.4 Å, S at 2.9 Å", "on_the_relaxed_bare_face": "each element's outermost atom lies at a depth of 0.0 Å for S and 1.4 Å for Hf", "hse06_gap_eV": 1.85, "r2scan_rvv10_gap_without_spin_orbit_coupling_eV": 1.33, "spin_orbit_coupling_included": true, "bare_ionisation_energy_eV": 6.81, "bare_electron_affinity_eV": 4.96}, "film": {"formula": "Ca2Sn", "space_group": "Pnma", "lattice_lengths_A": [7.907, 5.04, 9.531], "face": "(001)", "cells_in_the_ending": 1, "outer_planes_before_relaxing": "Ca, Sn at 0.7 Å, Ca at 1.1 Å, Ca at 2.4 Å", "on_the_relaxed_bare_face": "each element's outermost atom lies at a depth of 0.0 Å for Ca and 0.6 Å for Sn", "note": "The lattice lengths are the unstrained crystal's, and the bare levels the strained film's.", "hse06_gap_eV": 0.38, "r2scan_rvv10_gap_without_spin_orbit_coupling_eV": 0.31, "spin_orbit_coupling_included": true, "bare_ionisation_energy_eV": 2.77, "bare_electron_affinity_eV": 2.39}, "fit": "3 cells of Ca₂Sn(001) on 11 of HfS₂(0001), with [1-10] along [5-4-10], in 125.5 Å² and 222 atoms; the film is strained by +4.8% and +0.2% in the plane and −2.0% along its normal", "values": {"valence_offset_eV": 1.73, "conduction_offset_eV": 0.26, "work_of_separation_J_per_m2": 0.95, "shortest_distance_across_A": 2.71, "interface_dipole_eV": -2.31, "alignment": "staggered (type II), with the lower conduction edge in HfS₂ and the higher valence edge in Ca₂Sn"}, "standard_errors": {"valence_offset_eV": 0.2, "conduction_offset_eV": 0.2, "interface_dipole_eV": 0.2}, "definitions": {"valence_offset_eV": "The film's valence edge less the substrate's.", "conduction_offset_eV": "The film's conduction edge less the substrate's.", "work_of_separation_J_per_m2": "The energy to part the interface into two relaxed slabs, with the film still strained.", "shortest_distance_across_A": "The shortest distance between an atom of the substrate and one of the film.", "interface_dipole_eV": "How far joining raises the film's levels against the substrate's, from where a common vacuum level puts them.", "standard_errors": "Rough allowances for tied endings, a field in a slab, charge in r²SCAN's bands or a semimetal's gap on the k-mesh. They aren't statistical, and leave out the method's own error."}, "search": ["the learned potential PET-MAD, with D3's dispersion, relaxed 32 placings, and has a work of separation of 1.08 J/m² for this one", "HfS₂ ends, before relaxing and in one cell of its face, in S, Hf at 1.4 Å, S at 2.9 Å", "Ca₂Sn ends, before relaxing and in one cell of its face, in Ca, Sn at 0.7 Å, Ca at 1.1 Å, Ca at 2.4 Å"], "other_endings": [], "bonding": "shortest distance across 2.71 Å (Ca–S, the film's atom first); contacts within 1.17 times their covalent radii and 0.7 Å of both atoms' shortest: Ca–S 11.2 per nm² at 2.71–3.16 Å", "structure": {"cell_A": [[-1.815, 9.431, 0.0], [-12.704, -3.144, 0.0], [0.0, 0.0, 57.6]], "symbols": "S Hf S S Hf S S Hf S S Hf S S Hf S S Hf S S Hf S S Hf S S Hf S S Hf S S Hf S S Hf S S Hf S S Hf S S Hf S S Hf S S Hf S S Hf S S Hf S S Hf S S Hf S S Hf S S Hf S S Hf S S Hf S S Hf S S Hf S S Hf S S Hf S S Hf S S Hf S S Hf S S Hf S S Hf S S Hf S S Hf S S Hf S S Hf S S Hf S S Hf S S Hf S S Hf S S Hf S S Hf S Ca Sn Ca Ca Sn Ca Ca Sn Ca Ca Sn Ca Ca Sn Ca Ca Sn Ca Ca Sn Ca Ca Sn Ca Ca Sn Ca Ca Sn Ca Ca Sn Ca Ca Sn Ca Ca Sn Ca Ca Sn Ca Ca Sn Ca Ca Sn Ca Ca Sn Ca Ca Sn Ca Ca Sn Ca Ca Sn Ca Ca Sn Ca Ca Sn Ca Ca Sn Ca Ca Sn Ca Ca Sn Ca Ca Sn Ca Ca Sn Ca Ca Sn Ca Ca Sn Ca Ca Sn Ca", "substrate_atoms": 132, "positions_from_the_learned_potential_A": [[-9.08, 1.04, 6.69], [-10.89, -0.01, 8.13], [-10.89, 2.09, 9.56], [-9.07, 1.05, 12.57], [-10.89, 0.0, 14.01], [-10.89, 2.1, 15.45], [-9.07, 1.05, 18.46], [-10.89, 0.0, 19.9], [-10.89, 2.1, 21.33], [-9.06, 1.06, 24.26], [-10.92, 0.0, 25.61], [-10.87, 2.13, 27.18], [-10.89, 4.18, 6.69], [-12.71, 3.13, 8.13], [-12.71, 5.23, 9.56], [-10.89, 4.19, 12.57], [-12.7, 3.14, 14.01], [-12.7, 5.24, 15.45], [-10.89, 4.19, 18.46], [-12.7, 3.14, 19.9], [-12.7, 5.24, 21.33], [-10.9, 4.2, 24.24], [-12.74, 3.18, 25.62], [-12.71, 5.23, 27.19], [-5.45, 1.04, 6.69], [-7.27, -0.01, 8.13], [-7.26, 2.09, 9.56], [-5.44, 1.05, 12.57], [-7.26, -0.0, 14.01], [-7.26, 2.1, 15.45], [-5.44, 1.05, 18.46], [-7.26, -0.0, 19.9], [-7.26, 2.1, 21.33], [-5.45, 1.04, 24.29], [-7.28, 0.02, 25.68], [-7.3, 2.09, 27.26], [-7.26, 4.18, 6.69], [-9.08, 3.13, 8.13], [-9.08, 5.23, 9.56], [-7.26, 4.19, 12.57], [-9.07, 3.14, 14.01], [-9.07, 5.24, 15.45], [-7.26, 4.19, 18.46], [-9.07, 3.14, 19.9], [-9.07, 5.24, 21.33], [-7.25, 4.21, 24.27], [-9.06, 3.18, 25.65], [-9.09, 5.23, 27.2], [-9.08, 7.33, 6.69], [-10.89, 6.27, 8.13], [-9.08, -1.06, 9.56], [-9.07, 7.33, 12.57], [-10.89, 6.29, 14.01], [-9.07, -1.05, 15.45], [-9.07, 7.33, 18.46], [-10.89, 6.29, 19.9], [-9.07, -1.05, 21.33], [-9.06, 7.34, 24.29], [-10.87, 6.26, 25.68], [-9.14, -1.05, 27.11], [-1.82, 1.04, 6.69], [-3.64, -0.01, 8.13], [-3.63, 2.09, 9.56], [-1.81, 1.05, 12.57], [-3.63, -0.0, 14.01], [-3.63, 2.1, 15.45], [-1.81, 1.05, 18.46], [-3.63, -0.0, 19.9], [-3.63, 2.1, 21.33], [-1.84, 1.03, 24.28], [-3.65, 0.02, 25.72], [-3.61, 2.13, 27.16], [-3.63, 4.18, 6.69], [-5.45, 3.13, 8.13], [-5.45, 5.23, 9.56], [-3.63, 4.19, 12.57], [-5.44, 3.14, 14.01], [-5.44, 5.24, 15.45], [-3.63, 4.19, 18.46], [-5.44, 3.14, 19.9], [-5.44, 5.24, 21.33], [-3.65, 4.18, 24.26], [-5.46, 3.14, 25.69], [-5.43, 5.21, 27.14], [-5.45, 7.33, 6.69], [-7.27, 6.27, 8.13], [-5.45, -1.06, 9.56], [-5.44, 7.33, 12.57], [-7.26, 6.29, 14.01], [-5.44, -1.05, 15.45], [-5.44, 7.33, 18.46], [-7.26, 6.29, 19.9], [-5.44, -1.05, 21.33], [-5.48, 7.37, 24.3], [-7.28, 6.28, 25.72], [-5.45, -1.0, 27.31], [-10.89, -2.1, 6.69], [-1.82, 9.42, 8.13], [-12.71, -1.06, 9.56], [-10.89, -2.1, 12.57], [0.0, 0.0, 14.01], [-12.7, -1.05, 15.45], [-10.89, -2.1, 18.46], [0.0, 0.0, 19.9], [-12.7, -1.05, 21.33], [-10.89, -2.11, 24.26], [-12.7, -3.09, 25.69], [-12.69, -1.0, 27.17], [-12.71, 1.04, 6.69], [-1.82, 3.13, 8.13], [-1.82, 5.23, 9.56], [-12.7, 1.05, 12.57], [-1.81, 3.14, 14.01], [-1.81, 5.24, 15.45], [-12.7, 1.05, 18.46], [-1.81, 3.14, 19.9], [-1.81, 5.24, 21.33], [-12.71, 1.08, 24.22], [-1.8, 3.15, 25.64], [-1.84, 5.27, 27.12], [-1.82, 7.33, 6.69], [-3.64, 6.27, 8.13], [-3.63, 8.38, 9.56], [-1.81, 7.33, 12.57], [-3.63, 6.29, 14.01], [-3.63, 8.38, 15.45], [-1.81, 7.33, 18.46], [-3.63, 6.29, 19.9], [-3.63, 8.38, 21.33], [-1.84, 7.38, 24.25], [-3.65, 6.28, 25.63], [-3.61, 8.38, 27.25], [-2.42, 6.13, 50.91], [-4.19, 8.74, 50.33], [-6.02, 4.31, 50.24], [-14.13, 5.39, 48.78], [-3.26, 4.09, 48.58], [-4.87, 7.09, 47.72], [-6.39, 3.42, 46.55], [-1.75, 7.75, 45.75], [-2.98, 4.77, 45.49], [-4.43, 8.15, 44.12], [-5.67, 5.17, 43.85], [-13.74, 6.32, 43.07], [-2.56, 5.79, 41.86], [-4.16, 8.84, 41.08], [-5.95, 4.48, 40.82], [-14.17, 5.29, 39.44], [-3.26, 4.08, 39.18], [-4.86, 7.12, 38.4], [-6.37, 3.46, 37.19], [-1.75, 7.75, 36.4], [-2.98, 4.77, 36.15], [-4.43, 8.15, 34.77], [-5.67, 5.17, 34.51], [-13.8, 6.4, 33.6], [-2.53, 5.96, 32.55], [-2.4, -0.54, 31.71], [-5.88, 4.39, 31.49], [-14.27, 5.3, 29.62], [-3.16, 4.28, 30.1], [-5.25, 7.02, 29.18], [-10.29, 0.89, 50.91], [-12.05, 3.5, 50.33], [-1.18, 2.22, 50.24], [-9.29, 3.29, 48.78], [-11.12, -1.15, 48.58], [-12.73, 1.85, 47.72], [-1.55, 1.32, 46.55], [-9.61, 2.51, 45.75], [-10.84, -0.47, 45.49], [-12.3, 2.91, 44.12], [-0.83, 3.07, 43.85], [-8.9, 4.22, 43.07], [-10.42, 0.55, 41.86], [-12.02, 3.6, 41.08], [-1.11, 2.38, 40.82], [-9.33, 3.2, 39.44], [-11.13, -1.16, 39.18], [-12.72, 1.89, 38.4], [-1.53, 1.36, 37.19], [-9.61, 2.51, 36.4], [-10.84, -0.47, 36.15], [-12.3, 2.91, 34.77], [-0.83, 3.07, 34.51], [-8.83, 4.21, 33.5], [-10.31, 0.63, 32.48], [-12.06, 3.37, 31.62], [-1.13, 2.36, 31.5], [-9.18, 3.17, 29.47], [-11.06, -1.23, 30.17], [-12.74, 1.35, 29.07], [-5.45, -1.2, 50.91], [-7.21, 1.4, 50.33], [-10.86, 6.41, 50.24], [-4.45, 1.2, 48.78], [-8.1, 6.19, 48.58], [-7.89, -0.24, 47.72], [-11.23, 5.51, 46.55], [-4.77, 0.41, 45.75], [-7.82, 6.87, 45.49], [-7.46, 0.81, 44.12], [-10.51, 7.27, 43.85], [-4.07, 2.12, 43.07], [-7.4, 7.89, 41.86], [-7.18, 1.5, 41.08], [-10.79, 6.57, 40.82], [-4.49, 1.1, 39.44], [-8.1, 6.18, 39.18], [-7.88, -0.21, 38.4], [-11.21, 5.55, 37.19], [-4.77, 0.41, 36.4], [-7.82, 6.87, 36.15], [-7.46, 0.81, 34.77], [-10.51, 7.27, 34.51], [-4.05, 2.14, 33.6], [-7.37, 8.0, 32.57], [-7.09, 1.5, 31.72], [-10.94, 6.27, 31.5], [-4.41, 1.34, 29.74], [-8.15, 6.04, 30.36], [-7.72, -0.63, 29.39]], "relaxed_positions_A": [[-9.08, 1.04, 6.69], [-10.89, -0.01, 8.13], [-10.89, 2.09, 9.56], [-9.07, 1.05, 12.57], [-10.89, 0.0, 14.01], [-10.89, 2.1, 15.45], [-9.07, 1.05, 18.46], [-10.89, 0.0, 19.9], [-10.89, 2.1, 21.33], [-9.05, 1.07, 24.27], [-10.9, -0.02, 25.63], [-10.86, 2.12, 27.2], [-10.89, 4.18, 6.69], [-12.71, 3.13, 8.13], [-12.71, 5.23, 9.56], [-10.89, 4.19, 12.57], [-12.7, 3.14, 14.01], [-12.7, 5.24, 15.45], [-10.89, 4.19, 18.46], [-12.7, 3.14, 19.9], [-12.7, 5.24, 21.33], [-10.9, 4.18, 24.26], [-12.74, 3.18, 25.67], [-12.7, 5.24, 27.21], [-5.45, 1.04, 6.69], [-7.27, -0.01, 8.13], [-7.26, 2.09, 9.56], [-5.44, 1.05, 12.57], [-7.26, 0.0, 14.01], [-7.26, 2.1, 15.45], [-5.44, 1.05, 18.46], [-7.26, 0.0, 19.9], [-7.26, 2.1, 21.33], [-5.45, 1.02, 24.33], [-7.3, 0.0, 25.72], [-7.29, 2.08, 27.28], [-7.26, 4.18, 6.69], [-9.08, 3.13, 8.13], [-9.08, 5.23, 9.56], [-7.26, 4.19, 12.57], [-9.07, 3.14, 14.01], [-9.07, 5.24, 15.45], [-7.26, 4.19, 18.46], [-9.07, 3.14, 19.9], [-9.07, 5.24, 21.33], [-7.24, 4.2, 24.29], [-9.06, 3.19, 25.69], [-9.09, 5.23, 27.23], [-9.08, 7.33, 6.69], [-10.89, 6.27, 8.13], [-9.08, -1.06, 9.56], [-9.07, 7.33, 12.57], [-10.89, 6.29, 14.01], [-9.07, -1.05, 15.45], [-9.07, 7.33, 18.46], [-10.89, 6.29, 19.9], [-9.07, -1.05, 21.33], [-9.04, 7.34, 24.33], [-10.85, 6.25, 25.7], [-9.15, -1.06, 27.14], [-1.82, 1.04, 6.69], [-3.64, -0.01, 8.13], [-3.63, 2.09, 9.56], [-1.81, 1.05, 12.57], [-3.63, 0.0, 14.01], [-3.63, 2.1, 15.45], [-1.81, 1.05, 18.46], [-3.63, 0.0, 19.9], [-3.63, 2.1, 21.33], [-1.86, 1.02, 24.31], [-3.64, 0.03, 25.78], [-3.61, 2.14, 27.22], [-3.63, 4.18, 6.69], [-5.45, 3.13, 8.13], [-5.45, 5.23, 9.56], [-3.63, 4.19, 12.57], [-5.44, 3.14, 14.01], [-5.44, 5.24, 15.45], [-3.63, 4.19, 18.46], [-5.44, 3.14, 19.9], [-5.44, 5.24, 21.33], [-3.64, 4.17, 24.28], [-5.44, 3.13, 25.71], [-5.42, 5.19, 27.19], [-5.45, 7.33, 6.69], [-7.27, 6.27, 8.13], [-5.45, -1.06, 9.56], [-5.44, 7.33, 12.57], [-7.26, 6.29, 14.01], [-5.44, -1.05, 15.45], [-5.44, 7.33, 18.46], [-7.26, 6.29, 19.9], [-5.44, -1.05, 21.33], [-5.47, 7.37, 24.35], [-7.26, 6.25, 25.77], [-5.45, -1.02, 27.36], [-10.89, -2.1, 6.69], [-1.82, 9.42, 8.13], [-12.71, -1.06, 9.56], [-10.89, -2.1, 12.57], [0.0, 0.0, 14.01], [-12.7, -1.05, 15.45], [-10.89, -2.1, 18.46], [0.0, 0.0, 19.9], [-12.7, -1.05, 21.33], [-10.87, -2.12, 24.26], [-12.69, -3.1, 25.7], [-12.67, -1.03, 27.19], [-12.71, 1.04, 6.69], [-1.82, 3.13, 8.13], [-1.82, 5.23, 9.56], [-12.7, 1.05, 12.57], [-1.81, 3.14, 14.01], [-1.81, 5.24, 15.45], [-12.7, 1.05, 18.46], [-1.81, 3.14, 19.9], [-1.81, 5.24, 21.33], [-12.7, 1.08, 24.26], [-1.77, 3.14, 25.69], [-1.84, 5.26, 27.16], [-1.82, 7.33, 6.69], [-3.64, 6.27, 8.13], [-3.63, 8.38, 9.56], [-1.81, 7.33, 12.57], [-3.63, 6.29, 14.01], [-3.63, 8.38, 15.45], [-1.81, 7.33, 18.46], [-3.63, 6.29, 19.9], [-3.63, 8.38, 21.33], [-1.84, 7.38, 24.26], [-3.63, 6.26, 25.65], [-3.59, 8.36, 27.27], [-2.43, 6.15, 50.91], [-4.19, 8.75, 50.33], [-6.02, 4.33, 50.24], [-14.13, 5.4, 48.78], [-3.26, 4.11, 48.58], [-4.87, 7.1, 47.72], [-6.39, 3.43, 46.55], [-1.75, 7.76, 45.75], [-2.98, 4.79, 45.49], [-4.44, 8.16, 44.12], [-5.67, 5.18, 43.85], [-13.75, 6.33, 43.07], [-2.56, 5.81, 41.86], [-4.16, 8.85, 41.08], [-5.95, 4.49, 40.82], [-14.17, 5.31, 39.44], [-3.26, 4.1, 39.18], [-4.86, 7.14, 38.4], [-6.37, 3.47, 37.19], [-1.75, 7.76, 36.4], [-2.98, 4.79, 36.14], [-4.44, 8.16, 34.77], [-5.67, 5.18, 34.51], [-13.82, 6.43, 33.61], [-2.57, 6.01, 32.62], [-2.42, -0.54, 31.7], [-5.87, 4.42, 31.51], [-14.27, 5.28, 29.65], [-3.11, 4.34, 30.13], [-5.24, 7.02, 29.2], [-10.29, 0.91, 50.91], [-12.06, 3.51, 50.33], [-1.18, 2.23, 50.24], [-9.29, 3.31, 48.78], [-11.12, -1.13, 48.58], [-12.74, 1.87, 47.72], [-1.55, 1.33, 46.55], [-9.61, 2.52, 45.75], [-10.85, -0.45, 45.49], [-12.3, 2.92, 44.12], [-0.83, 3.09, 43.85], [-8.91, 4.23, 43.07], [-10.42, 0.57, 41.86], [-12.02, 3.61, 41.08], [-1.11, 2.39, 40.82], [-9.33, 3.21, 39.44], [-11.13, -1.14, 39.18], [-12.73, 1.9, 38.4], [-1.53, 1.38, 37.19], [-9.61, 2.52, 36.4], [-10.85, -0.45, 36.14], [-12.3, 2.92, 34.77], [-0.83, 3.09, 34.51], [-8.78, 4.21, 33.55], [-10.3, 0.65, 32.52], [-12.12, 3.31, 31.57], [-1.15, 2.38, 31.53], [-9.15, 3.18, 29.49], [-11.07, -1.26, 30.26], [-12.71, 1.25, 29.05], [-5.45, -1.19, 50.91], [-7.22, 1.42, 50.33], [-10.86, 6.42, 50.24], [-4.45, 1.21, 48.78], [-8.1, 6.2, 48.58], [-7.9, -0.23, 47.72], [-11.23, 5.52, 46.55], [-4.78, 0.43, 45.75], [-7.82, 6.88, 45.49], [-7.46, 0.83, 44.12], [-10.51, 7.28, 43.85], [-4.07, 2.14, 43.07], [-7.4, 7.9, 41.86], [-7.18, 1.51, 41.08], [-10.79, 6.59, 40.82], [-4.5, 1.11, 39.44], [-8.1, 6.19, 39.18], [-7.89, -0.2, 38.4], [-11.21, 5.57, 37.19], [-4.78, 0.43, 36.4], [-7.82, 6.88, 36.14], [-7.46, 0.83, 34.77], [-10.51, 7.28, 34.51], [-4.07, 2.14, 33.64], [-7.39, 8.02, 32.6], [-7.09, 1.51, 31.71], [-10.96, 6.2, 31.54], [-4.4, 1.35, 29.78], [-8.16, 6.05, 30.37], [-7.79, -0.64, 29.45]], "largest_force_eV_per_A": 0.014}, "notes_on_the_results": {"warnings": ["In r²SCAN's narrower gaps the two crystals' bands overlap, so charge that passes between them may make the offsets too small."]}, "run_times": ["structure search with the learned potential PET-MAD and D3 (222 atoms): 208 s on 16 vCPUs (AMD EPYC).", "r²SCAN+rVV10 potentials and edges of a bulk crystal in our DFT code, 2 runs (3 to 12 atoms): 5 to 7 s each on 16 vCPUs (AMD EPYC).", "HSE06 band edges of a bulk crystal in our DFT code, 2 runs (3 to 12 atoms): 8 to 13 s each on 16 vCPUs (AMD EPYC).", "r²SCAN+rVV10 relaxation of a slab in our DFT code, 3 runs (90 to 222 atoms): 48 to 876 s each on 16 vCPUs (AMD EPYC).", "r²SCAN+rVV10 single point of a slab in our DFT code, 3 runs (90 to 222 atoms): 39 to 343 s each on 16 vCPUs (AMD EPYC)."]}